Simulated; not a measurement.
{"series": "Adsorption of HBr on Si(100), beyond DFT", "what_changes": "how the surface is ended", "about": "These values are gathered from the members' own records, and the series may have further members that aren't given here. A pair of members is compared in the methods that have both. The methods disagree on it if two put it in opposite orders, each by more than any stated margin, and it's otherwise too close to tell if one is within that margin. Signs are counted likewise. A percentage is null where the mean size is within the margin. Agreement between methods doesn't show that they're right.", "quantities": [{"quantity": "adsorption energy, in eV", "methods_and_checks": ["Plane-wave PAW DFT, with one adsorbate in a periodic slab's cell. A learned potential proposed the poses, r²SCAN+rVV10 relaxed the best, and the other functionals took its lowest structure, which they relaxed again on metals and left as it was elsewhere, so another form may be lower in them. Each value is for the lowest structure found in which the adsorbate stays whole, counted from the clean slab and the free adsorbate, and is negative for binding. A member that reacted in every start, or in effect in its lowest structure, is missing. Reactions weren't searched for and no barrier was calculated, so a member with no remark on a lower product may be only metastable too. Members can also differ in their cell, as each one's coverage shows, and unlike surfaces in their slab's thickness and in how fully they're ended. The methods beyond DFT are single points on r²SCAN+rVV10's structures. The RPA takes the whole slab and PBEsol's orbitals, and rSE adds renormalised single excitations. A CCSD(T)-corrected value is RPA+rSE's on the slab, or failing that r²SCAN+rVV10's, plus CCSD(T)'s difference from it on a capped cluster."], "members": [{"member": "Si(100)-(2×1), with one Cl on each dimer atom", "note": "0.8 per nm²; no bond to the surface; in r²SCAN+rVV10 its class is unchecked against measurements; in CCSD(T) its class is unchecked against measurements", "CCSD(T)-corrected": -0.17, "RPA+rSE": -0.17, "RPA": -0.12, "r²SCAN+rVV10": -0.17, "rev-vdW-DF2": -0.14, "RPBE-D3": -0.15, "HSE06-D3": -0.19, "ωB97M-V": -0.17}, {"member": "Si(100)-(2×1), with one H on each dimer atom", "note": "0.8 per nm²; no bond to the surface; in r²SCAN+rVV10 its class is unchecked against measurements; in CCSD(T) its class is unchecked against measurements", "CCSD(T)-corrected": -0.18, "RPA+rSE": -0.17, "RPA": -0.11, "r²SCAN+rVV10": -0.17, "rev-vdW-DF2": -0.17, "RPBE-D3": -0.17, "HSE06-D3": -0.26, "ωB97M-V": -0.19}, {"member": "Si(100)-(2×1), with one OH and one H on each dimer, and every OH on the same side of the row", "note": "0.8 per nm²; hydrogen-bonded; counted from a metastable form of the clean slab; the search also met a lower product of a reaction, at -0.53 eV in r²SCAN+rVV10; in r²SCAN+rVV10 its class is unchecked against measurements; in CCSD(T) its class is unchecked against measurements", "CCSD(T)-corrected": -0.37, "RPA+rSE": -0.4, "RPA": -0.27, "r²SCAN+rVV10": -0.51, "rev-vdW-DF2": -0.48, "RPBE-D3": -0.42, "HSE06-D3": -0.51, "ωB97M-V": -0.38}], "agreement": {"margin": 0.05, "all methods": {"on_each_member's_sign": {"agree": 3, "disagree": 0}, "on_each_pair's_order": {"agree": 2, "disagree": 0, "too_close_to_tell": 1}}, "RPA+rSE against CCSD(T)-corrected": {"on_each_member's_sign": {"agree": 3, "disagree": 0}, "on_each_pair's_order": {"agree": 2, "disagree": 0, "too_close_to_tell": 1}, "mean_difference": -0.00667, "mean_absolute_difference_as_percent_of_the_mean_size": 5.6, "mean_absolute_difference_in_changes_between_members_as_percent_of_their_mean_size": 20.0}, "RPA against CCSD(T)-corrected": {"on_each_member's_sign": {"agree": 3, "disagree": 0}, "on_each_pair's_order": {"agree": 2, "disagree": 0, "too_close_to_tell": 1}, "mean_difference": 0.0733, "mean_absolute_difference_as_percent_of_the_mean_size": 30.6, "mean_absolute_difference_in_changes_between_members_as_percent_of_their_mean_size": 25.0}, "r²SCAN+rVV10 against CCSD(T)-corrected": {"on_each_member's_sign": {"agree": 3, "disagree": 0}, "on_each_pair's_order": {"agree": 2, "disagree": 0, "too_close_to_tell": 1}, "mean_difference": -0.0433, "mean_absolute_difference_as_percent_of_the_mean_size": 20.8, "mean_absolute_difference_in_changes_between_members_as_percent_of_their_mean_size": 75.0}, "rev-vdW-DF2 against CCSD(T)-corrected": {"on_each_member's_sign": {"agree": 3, "disagree": 0}, "on_each_pair's_order": {"agree": 2, "disagree": 0, "too_close_to_tell": 1}, "mean_difference": -0.0233, "mean_absolute_difference_as_percent_of_the_mean_size": 20.8, "mean_absolute_difference_in_changes_between_members_as_percent_of_their_mean_size": 70.0}, "RPBE-D3 against CCSD(T)-corrected": {"on_each_member's_sign": {"agree": 3, "disagree": 0}, "on_each_pair's_order": {"agree": 2, "disagree": 0, "too_close_to_tell": 1}, "mean_difference": -0.00667, "mean_absolute_difference_as_percent_of_the_mean_size": 11.1, "mean_absolute_difference_in_changes_between_members_as_percent_of_their_mean_size": 35.0}, "HSE06-D3 against CCSD(T)-corrected": {"on_each_member's_sign": {"agree": 3, "disagree": 0}, "on_each_pair's_order": {"agree": 2, "disagree": 0, "too_close_to_tell": 1}, "mean_difference": -0.08, "mean_absolute_difference_as_percent_of_the_mean_size": 33.3, "mean_absolute_difference_in_changes_between_members_as_percent_of_their_mean_size": 60.0}, "ωB97M-V against CCSD(T)-corrected": {"on_each_member's_sign": {"agree": 3, "disagree": 0}, "on_each_pair's_order": {"agree": 2, "disagree": 0, "too_close_to_tell": 1}, "mean_difference": -0.00667, "mean_absolute_difference_as_percent_of_the_mean_size": 2.8, "mean_absolute_difference_in_changes_between_members_as_percent_of_their_mean_size": 5.0}}}]}